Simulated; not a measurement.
{"reaction": "IrCl3 + SiHCl3 → Ir(SiCl3)Cl2 + HCl", "what": "Silylation in the gas: the SiCl3 of SiHCl3 takes the place of Cl on Ir, and that leaves with its H.", "about": "One reaction of two uncharged molecules in the gas. The first is a precursor for atomic layer or chemical vapour deposition, a fragment of one or the product of its earlier exchanges, and the other a co-reactant, etchant, by-product or radical that it may meet. Such reactions run where doses overlap, and are only analogues of those on a surface. The reaction was listed by rule, so the same pair may react faster in another way, and its molecules may never have been made. Each is taken as a monomer, though some, such as BH3 and many of Al's, dimerise. Formulas show which atoms are joined, and no multiple bonds.", "method": {"program": "PySCF 2.15.1, in Gaussian basis sets with density fitting. Elements beyond Kr have scalar-relativistic core potentials, and lighter ones no relativity.", "search": "The learned potential OrbMol-v2 searched each molecule's shapes, conformers and spins. It sought the path from random guesses with the bonds half made, and by drawing the free molecules together, and followed each saddle down on both sides. Isomers of one complex are taken to interconvert freely.", "structures": "The lowest few forms of each molecule and the lowest path's saddles were relaxed in ωB97X-D3(BJ), in def2-TZVP with def2-SVP on C and H. So were that path's intermediates, and the reactants' complex and the deepest one where the potential binds them by over 34 kJ/mol, in one whole spin. That functional also gave the harmonic vibrations (by finite differences), the dipoles, the Mayer bond orders and the Hirshfeld charges, whose free atoms are spherical, spin-restricted Hartree–Fock ones.", "energies": "Single points on those structures in def2-TZVPD, with no counterpoise correction. ωB97M-V is the main method, and each molecule has the spin that is lowest in it. Open shells are unrestricted, and so is a singlet saddle, pair's complex or molecule with a partly filled d shell, where ωB97X-D3(BJ) finds that lower. Those states were tested for stability only in that functional, from which the others start. The d⁰ molecules of Cr, Ru and Os were tested too, unless a doubt says otherwise, but are taken as open shells only where all four functionals prefer that by 8 kJ/mol or more, since exact exchange favours it. Other singlet molecules are restricted and untested. r²SCAN has no exact exchange, and usually puts barriers too low. Spin–orbit coupling is left out, but for the levels of free O, OH and halogen atoms, which are from separate first-order PBE0 runs in our DFT code.", "CCSD(T)": "On restricted Hartree–Fock orbitals with a frozen core, in def2-TZVPP, plus MP2's change on going to def2-QZVPP. It isn't extrapolated to a complete basis. Transition metals' outer s and p shells, and the d shells of Ga to Br and In to I, are correlated in these valence bases with no counterpoise correction, which overbinds their saddles and complexes (by up to 26 kJ/mol, or 39%, in a few tests in MP2).", "thermal_terms": "Ideal gases at 1 bar, of rigid rotors with unscaled harmonic vibrations, each in one conformer. The entropy of modes under about 100 cm⁻¹ is damped by Grimme's formula. All the methods share these terms.", "rates": "Transition-state theory from the free reactants over each saddle, with Eckart's tunnelling. That is in series with their meeting, as hard spheres 5 Å across, and with the products' parting, by detailed balance with such a meeting (or for a single product, with its falling apart at kT/h). They're forward rates, in the limit of high pressure, with any complex in a steady state. An error of 10 kJ/mol changes one eightfold at 300 °C. The shared entropies' error can be tenfold too, and isn't in the spread."}, "known_errors": ["Against measurements on small molecules, ωB97M-V missed three of our five marks. Its reaction enthalpies are off by 7 kJ/mol on average (8%) in 27 cases with no transition metal, which passed, and by 20 (24%) in 14 with one, which missed. Its 16 rates of abstraction are off threefold on average, which passed. Its 12 other rates are off twentyfold, and their changes between like cases by 106%, which missed. The worst are its only two of transition metals: Ti(NMe2)4 with NH3 is ten million times too slow, for no known reason, and Fe(CO)4 with H2, which changes spin, 20,000 times too fast. Its 20 activation energies are off by 7 kJ/mol (42%), which missed. In that order CCSD(T), which lacks that Ti case, is off by 6%, 16%, elevenfold, eightfold and 21%. Four more cases have no calculated rate. Nearly all the rates are of silanes and germanes, and none is of Mo, W, Ru, Rh or Ir, nor of an exchange between centres, a silylation, an addition to an oxo or a transfer of O.", "In 47 random cases with a rate, most of them small, a separate search from other random starts gave one over ten times higher in 1 (2%), by 300,000 times, and over ten times lower in 2.", "DFT refines only the potential's lowest saddle for a stage, unless that fails. "], "molecules": {"IrCl3": {"spin": "triplet", "other_spins_over_it_kJ_mol": {"singlet": {"ωB97M-V": 14.1, "PW6B95-D3(BJ)": 18.3, "PBE0-D3(BJ)": 24.4, "r²SCAN-D4": 32.8}}, "reacting_bonds": ["Ir–Cl 2.18 Å, order 1.14"], "charges_e": ["Ir +0.28"], "dipole_D": 1.08, "symmetry_number": 2}, "SiHCl3": {"spin": "singlet", "reacting_bonds": ["H–Si 1.47 Å, order 0.94"], "dipole_D": 0.83, "symmetry_number": 3}, "Ir(SiCl3)Cl2": {"spin": "triplet", "other_spins_over_it_kJ_mol": {"singlet": {"ωB97M-V": 13.7, "PW6B95-D3(BJ)": 15.9, "PBE0-D3(BJ)": 21.1, "r²SCAN-D4": 28.2}}, "reacting_bonds": ["Ir–Si 2.30 Å, order 1.03"], "charges_e": ["Ir +0.18"], "dipole_D": 1.01, "symmetry_number": 2}, "HCl": {"spin": "singlet", "reacting_bonds": ["H–Cl 1.28 Å, order 0.99"], "dipole_D": 1.26, "symmetry_number": 1}}, "reaction_enthalpy_at_298_K_kJ_mol": {"ωB97M-V": -89.6, "PW6B95-D3(BJ)": -84.4, "PBE0-D3(BJ)": -86.7, "r²SCAN-D4": -79.8, "CCSD(T)": -82.5, "range": "9.8 kJ/mol, 12% of their mean size", "signs": "agree"}, "of_which_zero_point_kJ_mol": -5.5, "reaction_entropy_at_298_K_J_mol_K": -27.1, "ωB97M-V_reaction_free_energy_at_1_bar_kJ_mol": {"100 °C": -78.8, "200 °C": -75.3, "300 °C": -71.8, "400 °C": -68.3}, "paths": [{"whole_spin": "triplet", "tries": 192, "path": "The lowest found. A lower one may exist.", "stages": [{"saddle_between": "the reactants' complex and the products' complex, by descents in DFT", "imaginary_mode_cm-1": "691i", "enthalpy_over_the_free_reactants_at_298_K_kJ_mol": {"ωB97M-V": -40.9, "PW6B95-D3(BJ)": -44.2, "PBE0-D3(BJ)": -59.7, "r²SCAN-D4": -64.7, "CCSD(T)": -47.5, "range": "23.8 kJ/mol, 46% of their mean size", "signs": "agree"}, "of_which_zero_point_kJ_mol": -6.5, "entropy_at_298_K_J_mol_K": -168.5, "parting": ["Ir–Cl 2.41 Å, order 0.70", "H–Si 2.36 Å, order 0.10"], "forming": ["Ir–Si 2.30 Å, order 0.97", "H–Cl 1.70 Å, order 0.35"], "other_bonds_between_the_two": ["Ir–H 1.62 Å, order 0.55"], "charge_on_the_first_reactants_atoms_e": -0.11, "spin_on_them": 1.96, "structure_Å": "Ir 0.00 0.00 0.00; Cl -1.33 -0.78 -1.62; Cl 0.27 0.09 2.22; Cl 1.07 1.97 -0.89; Cl 0.09 -3.42 0.74; Si 1.22 -1.95 -0.06; H 1.44 0.32 -0.67; Cl 2.95 -1.77 0.97; Cl 1.73 -2.44 -1.96"}], "lowest_complexes_found": [{"what": "the products' complex", "enthalpy_over_the_free_reactants_at_298_K_kJ_mol": {"ωB97M-V": -116.3, "PW6B95-D3(BJ)": -104.6, "PBE0-D3(BJ)": -114.5, "r²SCAN-D4": -103.0, "range": "13.3 kJ/mol, 12% of their mean size", "signs": "agree"}, "entropy_at_298_K_J_mol_K": -152.6, "parting": ["Ir–Cl 2.64 Å, order 0.31", "H–Si 3.05 Å, order 0.00"], "forming": ["Ir–Si 2.25 Å, order 1.12", "H–Cl 1.30 Å, order 0.91"], "charge_on_the_first_reactants_atoms_e": -0.1, "spin_on_them": 2.0}, {"what": "the reactants' complex", "enthalpy_over_the_free_reactants_at_298_K_kJ_mol": {"ωB97M-V": -81.5, "PBE0-D3(BJ)": -105.2, "r²SCAN-D4": -117.3, "range": "35.8 kJ/mol, 35% of their mean size", "signs": "agree"}, "entropy_at_298_K_J_mol_K": -176.2, "parting": ["Ir–Cl 2.20 Å, order 1.09", "H–Si 1.96 Å, order 0.28"], "forming": ["Ir–Si 2.39 Å, order 0.73", "H–Cl 2.62 Å, order 0.00"], "other_bonds_between_the_two": ["Ir–H 1.61 Å, order 0.63"], "charge_on_the_first_reactants_atoms_e": -0.05, "spin_on_them": 2.02}]}], "rates": {"°C": [100, 200, 300, 400], "log10_rate_constant_cm3_per_molecule_and_s": {"ωB97M-V": [-9.9, -10.8, -11.4, -11.9], "PW6B95-D3(BJ)": [-9.8, -10.4, -11.1, -11.6], "PBE0-D3(BJ)": [-9.6, -9.6, -9.9, -10.5], "r²SCAN-D4": [-9.6, -9.6, -9.7, -10.2], "CCSD(T)": [-9.7, -10.1, -10.9, -11.4], "range": [0.3, 1.2, 1.7, 1.7]}, "ωB97M-V_log10_chance_per_collision": [-0.3, -1.2, -1.9, -2.4], "ωB97M-V_limited_at_300_°C_by": "a saddle", "ωB97M-V_tunnelling_factor_at_the_highest_saddle": [1.0, 1.0, 1.0, 1.0]}, "doubts": ["An open 5d shell has strong spin–orbit coupling, which is left out, and can move these energies by tens of kJ/mol.", "Some of these results are doubtful; see the notes after them."], "notes_on_the_results": {"doubts": ["CCSD(T) is unsure for Ir(SiCl3)Cl2, whose T1 diagnostic is 0.070.", "A complex didn't converge in PW6B95-D3(BJ).", "Its highest saddle lies below the free reactants in electronic energy, where transition-state theory overstates the rate. No barrier was sought on the way into the complex before it."]}, "run_times": ["search over shapes, conformers and spins, with the learned potential OrbMol-v2, 4 runs (2 to 7 atoms): 10 to 30 s each on 4 vCPUs (AMD EPYC, Intel Xeon).", "ωB97X-D3(BJ) relaxations and vibrations, and single points in four functionals, in PySCF, 2 runs (4 to 7 atoms): 2,136 to 6,718 s each on 16 vCPUs (AMD EPYC).", "ωB97X-D3(BJ) relaxations and vibrations, and single points in four functionals, in PySCF (5 atoms): 83 s on 8 vCPUs (Intel Xeon).", "ωB97X-D3(BJ) relaxations and vibrations, and single points in four functionals, in PySCF (2 atoms): 8 s on 4 vCPUs (AMD EPYC).", "search for a reaction's path, with the learned potential OrbMol-v2, 2 runs (9 atoms): 268 to 395 s each on 16 vCPUs (AMD EPYC).", "ωB97X-D3(BJ) saddle search and vibrations, and single points in four functionals, in PySCF (9 atoms): 4,412 s on 16 vCPUs (AMD EPYC).", "ωB97X-D3(BJ) relaxation of a complex, its vibrations, and single points in four functionals, in PySCF, 2 runs (9 atoms): 2,119 to 4,134 s each on 16 vCPUs (Intel Xeon).", "CCSD(T) in a triple-zeta basis, and MP2 in that and a quadruple-zeta one, in PySCF, 2 runs (7 to 9 atoms): 10,705 to 19,479 s each on 32 vCPUs (AMD EPYC).", "CCSD(T) in a triple-zeta basis, and MP2 in that and a quadruple-zeta one, in PySCF (4 atoms): 628 s on 8 vCPUs (AMD EPYC).", "CCSD(T) in a triple-zeta basis, and MP2 in that and a quadruple-zeta one, in PySCF, 2 runs (2 to 5 atoms): 4 to 143 s each on 4 vCPUs (AMD EPYC)."]}